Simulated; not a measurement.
{"series": "Pairs of Be on a site of Ga with a defect between the sites in zinc-blende GaAs, at the charge 0", "what_changes": "the partner", "about": "These values are gathered from the members' own records, and the series may have further members that aren't given here. A pair of members is compared in the methods that have both. The methods disagree on it if two put it in opposite orders, each by more than any stated margin, and it's otherwise too close to tell if one is within that margin. Signs are counted likewise. A percentage is null where the mean size is within the margin. Agreement between methods doesn't show that they're right.", "quantities": [{"quantity": "the relaxation volume, in Å³", "methods_and_checks": ["Plane-wave PAW DFT, from supercells' stresses, with each method on its own lattice. Against measurements, and as a share of their mean size, HSE06 missed the volumes of 12 dopants in Si, Ge, GaAs and diamond by 20% on average, the pressure shifts of 16 levels in Si, Ge, GaAs and InP by 19%, and the traceless dipoles of 6 defects in Si and diamond by 26%, with every clear sign right. Most of those levels' shifts are largely the band's own. No other host was checked, and so no oxide or nitride."], "members": [{"member": "an interstitial H", "HSE06": -1.3, "DD-r²SCAN": -0.8, "r²SCAN": -1.0}, {"member": "an interstitial Li", "HSE06": -6.4, "DD-r²SCAN": -5.3, "r²SCAN": -5.4}], "agreement": {"margin": 0.7, "all methods": {"on_each_member's_sign": {"agree": 2, "disagree": 0}, "on_each_pair's_order": {"agree": 1, "disagree": 0}}, "DD-r²SCAN against HSE06": {"on_each_member's_sign": {"agree": 2, "disagree": 0}, "on_each_pair's_order": {"agree": 1, "disagree": 0}, "mean_difference": 0.8, "mean_absolute_difference_as_percent_of_the_mean_size": 20.8, "mean_absolute_difference_in_changes_between_members_as_percent_of_their_mean_size": 11.8}, "r²SCAN against HSE06": {"on_each_member's_sign": {"agree": 2, "disagree": 0}, "on_each_pair's_order": {"agree": 1, "disagree": 0}, "mean_difference": 0.65, "mean_absolute_difference_as_percent_of_the_mean_size": 16.9, "mean_absolute_difference_in_changes_between_members_as_percent_of_their_mean_size": 13.7}}}]}